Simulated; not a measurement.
{"series": "Reactions with CH3CH2OH in the gas: protolysis, by its H–CH3CH2O, at a precursor's CH2CHCH2", "what_changes": "the precursor, which may be a fragment of one or the product of its earlier exchanges, and may never have been made", "about": "These values are gathered from the members' own records, and the series may have further members that aren't given here. A pair of members is compared in the methods that have both. The methods disagree on it if two put it in opposite orders, each by more than any stated margin, and it's otherwise too close to tell if one is within that margin. Signs are counted likewise. A percentage is null where the mean size is within the margin. Agreement between methods doesn't show that they're right.", "quantities": [{"quantity": "the reaction's enthalpy at 298 K, in kJ/mol", "methods_and_checks": ["Single points in def2-TZVPD in PySCF, on ωB97X-D3(BJ) structures (or in a few cases ωB97X-V's) that the learned potential OrbMol-v2 proposed, with harmonic thermal terms. Each is one reaction of free molecules in the gas, which was listed by rule, and the pair may react faster in another way. Against measurements on small molecules, ωB97M-V missed three of our five marks. Its reaction enthalpies are off by 7 kJ/mol on average (8%) in 27 cases with no transition metal, which passed, and by 20 (24%) in 14 with one, which missed. Its 16 rates of abstraction are off threefold on average, which passed. Its 12 other rates are off twentyfold, and their changes between like cases by 106%, which missed. The worst are its only two of transition metals: Ti(NMe2)4 with NH3 is ten million times too slow, for no known reason, and Fe(CO)4 with H2, which changes spin, 20,000 times too fast. Its 20 activation energies are off by 7 kJ/mol (42%), which missed. In that order CCSD(T), which lacks that Ti case, is off by 6%, 16%, elevenfold, eightfold and 21%. Four more cases have no calculated rate. Nearly all the rates are of silanes and germanes, and none is of Mo, W, Ru, Rh or Ir, nor of an exchange between centres, a silylation, an addition to an oxo or a transfer of O."], "members": [{"member": "Ni(CH2CHCH2)2 + CH3CH2OH → Ni(CH2CHCH2)(CH3CH2O) + CH3CHCH2", "note": "Its own record has doubts.", "ωB97M-V": 54.4, "PW6B95-D3(BJ)": 53.0, "PBE0-D3(BJ)": 57.9, "r²SCAN-D4": 56.5}, {"member": "Ni(CH2CHCH2)Cp + CH3CH2OH → Ni(CH3CH2O)Cp + CH3CHCH2 (Cp is cyclopentadienyl, C5H5) (Ni(CH3CH2O)Cp as a triplet)", "note": "Its own record has doubts.", "ωB97M-V": 9.6, "PW6B95-D3(BJ)": 7.1, "PBE0-D3(BJ)": 10.7, "r²SCAN-D4": 41.6}, {"member": "Pt(CH2CHCH2)2 + CH3CH2OH → Pt(CH2CHCH2)(CH3CH2O) + CH3CHCH2", "note": "Its own record has doubts.", "ωB97M-V": 69.9, "PBE0-D3(BJ)": 68.3, "r²SCAN-D4": 51.6}, {"member": "Rh(CH2CHCH2)(CO)2 + CH3CH2OH → Rh(CH3CH2O)(CO)2 + CH3CHCH2", "ωB97M-V": 80.5, "PW6B95-D3(BJ)": 78.0, "PBE0-D3(BJ)": 81.3, "r²SCAN-D4": 69.9}, {"member": "Rh(CH2CHCH2)3 + CH3CH2OH → Rh(CH2CHCH2)2(CH3CH2O) + CH3CHCH2", "ωB97M-V": 60.9, "PW6B95-D3(BJ)": 55.3, "PBE0-D3(BJ)": 64.5, "r²SCAN-D4": 51.8}], "agreement": {"margin": 4.0, "all methods": {"on_each_member's_sign": {"agree": 5, "disagree": 0}, "on_each_pair's_order": {"agree": 7, "disagree": 2, "too_close_to_tell": 1}}, "PBE0-D3(BJ) against ωB97M-V": {"on_each_member's_sign": {"agree": 5, "disagree": 0}, "on_each_pair's_order": {"agree": 9, "disagree": 0, "too_close_to_tell": 1}, "mean_difference": 1.48, "mean_absolute_difference_as_percent_of_the_mean_size": 3.9, "mean_absolute_difference_in_changes_between_members_as_percent_of_their_mean_size": 8.3}, "r²SCAN-D4 against ωB97M-V": {"on_each_member's_sign": {"agree": 5, "disagree": 0}, "on_each_pair's_order": {"agree": 7, "disagree": 2, "too_close_to_tell": 1}, "mean_difference": -0.78, "mean_absolute_difference_as_percent_of_the_mean_size": 26.2, "mean_absolute_difference_in_changes_between_members_as_percent_of_their_mean_size": 72.0}, "PW6B95-D3(BJ) against ωB97M-V": {"on_each_member's_sign": {"agree": 4, "disagree": 0}, "on_each_pair's_order": {"agree": 5, "disagree": 0, "too_close_to_tell": 1}, "mean_difference": -3.0, "mean_absolute_difference_as_percent_of_the_mean_size": 5.8, "mean_absolute_difference_in_changes_between_members_as_percent_of_their_mean_size": 5.7}}}, {"quantity": "the enthalpy of the fastest path's highest saddle over the free reactants at 298 K, in kJ/mol", "methods_and_checks": ["Single points in def2-TZVPD in PySCF, on ωB97X-D3(BJ) structures (or in a few cases ωB97X-V's) that the learned potential OrbMol-v2 proposed, with harmonic thermal terms. Each is one reaction of free molecules in the gas, which was listed by rule, and the pair may react faster in another way. Against measurements on small molecules, ωB97M-V missed three of our five marks. Its reaction enthalpies are off by 7 kJ/mol on average (8%) in 27 cases with no transition metal, which passed, and by 20 (24%) in 14 with one, which missed. Its 16 rates of abstraction are off threefold on average, which passed. Its 12 other rates are off twentyfold, and their changes between like cases by 106%, which missed. The worst are its only two of transition metals: Ti(NMe2)4 with NH3 is ten million times too slow, for no known reason, and Fe(CO)4 with H2, which changes spin, 20,000 times too fast. Its 20 activation energies are off by 7 kJ/mol (42%), which missed. In that order CCSD(T), which lacks that Ti case, is off by 6%, 16%, elevenfold, eightfold and 21%. Four more cases have no calculated rate. Nearly all the rates are of silanes and germanes, and none is of Mo, W, Ru, Rh or Ir, nor of an exchange between centres, a silylation, an addition to an oxo or a transfer of O."], "members": [{"member": "Ni(CH2CHCH2)2 + CH3CH2OH → Ni(CH2CHCH2)(CH3CH2O) + CH3CHCH2", "note": "Its own record has doubts.", "ωB97M-V": 46.4, "PW6B95-D3(BJ)": 49.2, "PBE0-D3(BJ)": 37.9, "r²SCAN-D4": 27.8}, {"member": "Ni(CH2CHCH2)Cp + CH3CH2OH → Ni(CH3CH2O)Cp + CH3CHCH2 (Cp is cyclopentadienyl, C5H5) (Ni(CH3CH2O)Cp as a triplet)", "note": "Its own record has doubts.", "ωB97M-V": 56.6, "PW6B95-D3(BJ)": 58.2, "PBE0-D3(BJ)": 44.2, "r²SCAN-D4": 69.9}, {"member": "Pt(CH2CHCH2)2 + CH3CH2OH → Pt(CH2CHCH2)(CH3CH2O) + CH3CHCH2", "note": "Its own record has doubts.", "ωB97M-V": 59.2, "PW6B95-D3(BJ)": 62.4, "PBE0-D3(BJ)": 49.2, "r²SCAN-D4": 34.9}, {"member": "Rh(CH2CHCH2)(CO)2 + CH3CH2OH → Rh(CH3CH2O)(CO)2 + CH3CHCH2", "ωB97M-V": 58.6, "PW6B95-D3(BJ)": 59.1, "PBE0-D3(BJ)": 43.8, "r²SCAN-D4": 25.0}, {"member": "Rh(CH2CHCH2)3 + CH3CH2OH → Rh(CH2CHCH2)2(CH3CH2O) + CH3CHCH2", "ωB97M-V": 50.2, "PW6B95-D3(BJ)": 51.5, "PBE0-D3(BJ)": 42.4, "r²SCAN-D4": 25.1}], "agreement": {"margin": 4.0, "all methods": {"on_each_member's_sign": {"agree": 5, "disagree": 0}, "on_each_pair's_order": {"agree": 3, "disagree": 1, "too_close_to_tell": 6}}, "PW6B95-D3(BJ) against ωB97M-V": {"on_each_member's_sign": {"agree": 5, "disagree": 0}, "on_each_pair's_order": {"agree": 6, "disagree": 0, "too_close_to_tell": 4}, "mean_difference": 1.88, "mean_absolute_difference_as_percent_of_the_mean_size": 3.5, "mean_absolute_difference_in_changes_between_members_as_percent_of_their_mean_size": 20.3}, "PBE0-D3(BJ) against ωB97M-V": {"on_each_member's_sign": {"agree": 5, "disagree": 0}, "on_each_pair's_order": {"agree": 4, "disagree": 0, "too_close_to_tell": 6}, "mean_difference": -10.7, "mean_absolute_difference_as_percent_of_the_mean_size": 19.7, "mean_absolute_difference_in_changes_between_members_as_percent_of_their_mean_size": 52.6}, "r²SCAN-D4 against ωB97M-V": {"on_each_member's_sign": {"agree": 5, "disagree": 0}, "on_each_pair's_order": {"agree": 4, "disagree": 0, "too_close_to_tell": 6}, "mean_difference": -17.7, "mean_absolute_difference_as_percent_of_the_mean_size": 42.4, "mean_absolute_difference_in_changes_between_members_as_percent_of_their_mean_size": 295.0}}}]}